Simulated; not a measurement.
{"material": "P6₄22 TaSi₂(0001) on Pnnm FeP₂(010)", "family": "metals on semiconductors and insulators", "design": {"substrate": "FeP2", "film": "TaSi2", "fit": 1}, "method": "One abrupt interface between two stoichiometric slabs in vacuum, at 0 K, with the film strained to the substrate. Each crystal was relaxed beforehand in r²SCAN+rVV10 in VASP. The learned potential PET-MAD ranked its faces and endings, and with D3 chose the arrangement, and but for a ferromagnet set the film's thinning and inner displacements and each slab's far face, which DFT holds as they are. r²SCAN+rVV10 in our DFT code (PAW, 480 eV, dipole correction) relaxed up to 6 Å on each side of the interface, and the same atoms of each slab alone, for up to three pairs of endings. The values are those of the pair with the highest work of separation less what its two cuts cost in the potential. Band edges are those of the unstrained bulk crystals in HSE06, plus any spin–orbit shift from r²SCAN in VASP, lined up by the atoms' potentials in each slab's middle, and followed to the interface along any field there.", "check_against_measurements": {"summary": "The barriers were compared with published measurements on 249 pairs, whatever face was measured and with a pair's two barriers related by its measured gap, and were 0.45 eV off for electrons and 0.53 for holes (root mean square), with the largest misses on wide gaps. Their differences between two substrates under one metal beat predicting none, though for electrons only narrowly without the gaps of over 5 eV, but those between two metals on one substrate didn't: they were 0.44 eV off against 0.38, though 70% of those measured at 0.2 eV or more had the right sign. The works were compared with those of 62 pairs, mostly from liquid drops on ceramics or glass and then raised by 28% (the median by which the solid metals' calculated surface energies exceed their liquids' measured surface tensions), and were 0.76 J/m² too high on average, most of all on nitrides, SiC and diamond, and their differences were worse than predicting none (1.04 against 0.54 J/m²). The dipole is unchecked. Where two metals' barriers were calculated to differ by 0.65 eV or more, the measured difference was typically a third of that, so a ranking of metals is the calculation's, and may not hold in real contacts. The 25 electron barriers that were calculated at 0.6 eV or less, with 1.5 eV or more for holes, were 0.5 eV too low on average. About a fifth of the library was added after this comparison: most of its magnets, ordered alloys and semimetals, every crystal of over 24 atoms, and those with Pr, Nd or a noble gas. Eleven electron barriers with those metals, seven of them Cr's, were then 0.77 eV off, or 0.43 without Cr on BN, which was 2.2 eV too low. Three more were stopped unfinished.", "properties": {"electron barrier": {"bar": "missed, with an error in a change of substrate of 0.63 eV, against a bar of 0.40 and 1.31 for predicting no change", "least_change_taken_as_resolved": "0.65 eV"}, "hole barrier": {"bar": "missed, with an error in a change of substrate of 0.80 eV, against a bar of 0.40 and 1.71 for predicting no change", "least_change_taken_as_resolved": "0.8 eV"}}, "failed": {"a barrier's change between two metals on one substrate": "an error of 0.44 eV, against a bar of 0.40 and 0.38 for predicting no change", "work of separation": "an error in a change of 1.04 J/m², against a bar of 0.45 and 0.54 for predicting no change"}}, "known_limit": "Against measurements of liquid metals on crystals with a gap, this method's works of separation did worse than predicting no change. They are those of ideal, clean faces, and can be many times the measured ones, above all on diamond, SiC and nitrides.", "warnings": ["Nothing tests whether the two crystals would react, or whether this interface could be grown. Other faces, endings or oxygen contents can give very different values."], "caution": "Some of these results are doubtful; see the notes after them.", "substrate": {"formula": "FeP2", "space_group": "Pnnm", "lattice_lengths_A": [4.918, 5.621, 2.711], "face": "(010)", "cells_in_the_ending": 1, "outer_planes_before_relaxing": "P, Fe at 0.7 Å, P at 1.5 Å, P at 2.8 Å", "hse06_gap_eV": 1.61, "spin_orbit_coupling_included": false, "bare_ionisation_energy_eV": 6.49, "bare_electron_affinity_eV": 4.88}, "film": {"formula": "TaSi2", "space_group": "P6_422", "lattice_lengths_A": [4.767, 4.767, 6.553], "face": "(0001)", "cells_in_the_ending": 1, "outer_planes_before_relaxing": "TaSi₂, TaSi₂ at 2.2 Å", "bare_work_function_eV": 4.33}, "fit": "2 cells of TaSi₂(0001) on 3 of FeP₂(010), with [11-20] along [100], in 40.0 Å² and 108 atoms; the film is strained by +3.2% and −1.5% in the plane and −0.1% along its normal", "values": {"electron_barrier_eV": 0.28, "hole_barrier_eV": 1.33, "work_of_separation_J_per_m2": 2.73, "shortest_distance_across_A": 2.34, "interface_dipole_eV": -0.83}, "standard_errors": {"electron_barrier_eV": 0.2, "hole_barrier_eV": 0.2}, "definitions": {"electron_barrier_eV": "The substrate's conduction edge less the Fermi level.", "hole_barrier_eV": "The Fermi level less the substrate's valence edge.", "work_of_separation_J_per_m2": "The energy to part the interface into two relaxed slabs, with the film still strained.", "shortest_distance_across_A": "The shortest distance between an atom of the substrate and one of the film.", "interface_dipole_eV": "How far joining raises the film's levels against the substrate's, from where a common vacuum level puts them.", "standard_errors": "Rough allowances for tied endings, a field in a slab or charge in r²SCAN's bands. They aren't statistical, and leave out the method's own error."}, "search": ["the learned potential PET-MAD, with D3's dispersion, relaxed 32 placings, and has a work of separation of 3.06 J/m² for this one", "FeP₂ ends, before relaxing and in one cell of its face, in P, Fe at 0.7 Å, P at 1.5 Å, P at 2.8 Å", "TaSi₂ ends, before relaxing and in one cell of its face, in TaSi₂, TaSi₂ at 2.2 Å"], "other_endings": [], "bonding": "shortest distance across 2.34 Å (Si–P, the film's atom first); contacts within 1.17 times their covalent radii and 0.7 Å of both atoms' shortest: Si–P 10.0 per nm² at 2.34–2.47 Å, Ta–P 7.5 per nm² at 2.50–2.54 Å, Si–Fe 10.0 per nm² at 2.51–2.68 Å, Ta–Fe 5.0 per nm² at 2.90–2.97 Å", "structure": {"cell_A": [[0.0, 4.918, 0.0], [-8.132, 0.0, 0.0], [0.0, 0.0, 48.0]], "symbols": "P Fe P P Fe P P Fe P P Fe P P Fe P P Fe P P Fe P P Fe P P Fe P P Fe P P Fe P P Fe P P Fe P P Fe P P Fe P P Fe P P Fe P P Fe P P Fe P P Fe P P Fe P P Fe P P Fe P P Fe P Ta Si Si Ta Si Si Ta Si Si Ta Si Si Ta Si Si Ta Si Si Ta Si Si Ta Si Si Ta Si Si Ta Si Si Ta Si Si Ta Si Si", "substrate_atoms": 72, "positions_from_the_learned_potential_A": [[-5.42, 4.11, 7.18], [-4.07, 2.54, 8.01], [-5.42, 0.9, 8.63], [-4.07, 3.31, 10.0], [-5.42, 0.01, 10.71], [-4.07, 1.61, 11.44], [-5.42, 4.08, 12.77], [-4.07, 2.46, 13.5], [-5.42, 0.84, 14.24], [-4.07, 3.3, 15.58], [-5.42, 0.0, 16.31], [-4.07, 1.62, 17.05], [-5.42, 4.08, 18.39], [-4.07, 2.46, 19.12], [-5.42, 0.84, 19.86], [-4.07, 3.3, 21.2], [-5.42, 0.0, 21.93], [-4.07, 1.62, 22.67], [-5.42, 4.08, 24.0], [-4.07, 2.47, 24.73], [-5.42, 0.85, 25.47], [-4.07, 3.41, 26.71], [-5.42, 0.01, 27.74], [-3.99, 1.75, 28.07], [-2.71, 4.11, 7.18], [-1.36, 2.54, 8.01], [-2.71, 0.9, 8.63], [-1.36, 3.31, 10.0], [-2.71, 0.01, 10.71], [-1.35, 1.61, 11.44], [-2.71, 4.08, 12.77], [-1.36, 2.46, 13.5], [-2.71, 0.84, 14.24], [-1.36, 3.3, 15.58], [-2.71, 0.0, 16.31], [-1.36, 1.62, 17.05], [-2.71, 4.08, 18.39], [-1.36, 2.46, 19.12], [-2.71, 0.84, 19.86], [-1.36, 3.3, 21.2], [-2.71, 0.0, 21.93], [-1.36, 1.62, 22.67], [-2.7, 4.07, 23.99], [-1.36, 2.45, 24.76], [-2.71, 0.83, 25.45], [-1.36, 3.33, 26.81], [-2.72, 0.02, 27.53], [-1.27, 1.59, 28.2], [-8.13, 4.11, 7.18], [-6.78, 2.54, 8.01], [-8.13, 0.9, 8.63], [-6.78, 3.31, 10.0], [-8.13, 0.01, 10.71], [-6.78, 1.61, 11.44], [0.0, 4.08, 12.77], [-6.78, 2.46, 13.5], [0.0, 0.84, 14.24], [-6.78, 3.3, 15.58], [0.0, 0.0, 16.31], [-6.78, 1.62, 17.05], [0.0, 4.08, 18.39], [-6.78, 2.46, 19.12], [0.0, 0.84, 19.86], [-6.78, 3.3, 21.2], [0.0, 0.0, 21.93], [-6.78, 1.62, 22.67], [-0.01, 4.06, 23.98], [-6.77, 2.46, 24.72], [-0.01, 0.82, 25.43], [-6.78, 3.39, 26.69], [-8.13, 4.91, 27.5], [-6.87, 1.71, 28.02], [-1.44, 2.29, 40.71], [-0.13, 4.7, 40.82], [-2.75, 4.79, 40.82], [-3.48, 3.52, 38.62], [-0.72, 3.51, 38.63], [-2.18, 1.06, 38.63], [-1.45, 4.75, 36.49], [-0.07, 2.35, 36.46], [-2.82, 2.22, 36.47], [-1.45, 2.29, 34.28], [-0.06, 4.7, 34.3], [-2.82, 4.81, 34.31], [-3.5, 3.55, 32.14], [-0.72, 3.54, 32.19], [-2.19, 1.06, 32.16], [-1.42, 4.77, 30.06], [-0.07, 2.48, 30.05], [-2.78, 2.3, 30.05], [-5.51, 4.75, 40.71], [-4.2, 2.24, 40.82], [-6.82, 2.33, 40.82], [-7.55, 1.06, 38.62], [-4.78, 1.05, 38.63], [-6.25, 3.52, 38.63], [-5.51, 2.29, 36.49], [-4.14, 4.81, 36.46], [-6.88, 4.68, 36.47], [-5.51, 4.74, 34.27], [-4.14, 2.21, 34.28], [-6.89, 2.35, 34.27], [-7.54, 1.03, 32.07], [-4.77, 1.03, 32.09], [-6.25, 3.53, 32.12], [-5.52, 2.26, 29.99], [-4.05, 4.69, 29.79], [-6.9, 4.62, 29.78]], "relaxed_positions_A": [[-5.42, 4.11, 7.18], [-4.07, 2.54, 8.01], [-5.42, 0.9, 8.63], [-4.07, 3.31, 10.0], [-5.42, 0.01, 10.71], [-4.07, 1.61, 11.44], [-5.42, 4.08, 12.77], [-4.07, 2.46, 13.5], [-5.42, 0.84, 14.24], [-4.07, 3.3, 15.58], [-5.42, 0.0, 16.31], [-4.07, 1.62, 17.05], [-5.42, 4.08, 18.39], [-4.07, 2.46, 19.12], [-5.42, 0.84, 19.86], [-4.07, 3.3, 21.2], [-5.42, 0.0, 21.93], [-4.07, 1.62, 22.67], [-5.42, 4.08, 24.02], [-4.08, 2.47, 24.73], [-5.42, 0.87, 25.5], [-4.05, 3.4, 26.74], [-5.44, 0.01, 27.74], [-3.97, 1.73, 28.1], [-2.71, 4.11, 7.18], [-1.36, 2.54, 8.01], [-2.71, 0.9, 8.63], [-1.36, 3.31, 10.0], [-2.71, 0.01, 10.71], [-1.35, 1.61, 11.44], [-2.71, 4.08, 12.77], [-1.36, 2.46, 13.5], [-2.71, 0.84, 14.24], [-1.36, 3.3, 15.58], [-2.71, 0.0, 16.31], [-1.36, 1.62, 17.05], [-2.71, 4.08, 18.39], [-1.36, 2.46, 19.12], [-2.71, 0.84, 19.86], [-1.36, 3.3, 21.2], [-2.71, 0.0, 21.93], [-1.36, 1.62, 22.67], [-2.7, 4.07, 23.99], [-1.36, 2.44, 24.76], [-2.72, 0.83, 25.47], [-1.37, 3.33, 26.85], [-2.74, 0.01, 27.52], [-1.22, 1.58, 28.27], [-8.13, 4.11, 7.18], [-6.78, 2.54, 8.01], [-8.13, 0.9, 8.63], [-6.78, 3.31, 10.0], [-8.13, 0.01, 10.71], [-6.78, 1.61, 11.44], [0.0, 4.08, 12.77], [-6.78, 2.46, 13.5], [0.0, 0.84, 14.24], [-6.78, 3.3, 15.58], [0.0, 0.0, 16.31], [-6.78, 1.62, 17.05], [0.0, 4.08, 18.39], [-6.78, 2.46, 19.12], [0.0, 0.84, 19.86], [-6.78, 3.3, 21.2], [0.0, 0.0, 21.93], [-6.78, 1.62, 22.67], [-0.01, 4.06, 23.99], [-6.77, 2.47, 24.73], [-0.0, 0.82, 25.46], [-6.8, 3.38, 26.74], [-8.12, 4.9, 27.5], [-6.9, 1.7, 28.08], [-1.42, 2.27, 40.8], [-0.11, 4.68, 40.9], [-2.73, 4.78, 40.91], [-3.46, 3.5, 38.71], [-0.69, 3.5, 38.71], [-2.16, 1.04, 38.72], [-1.43, 4.73, 36.57], [-0.05, 2.34, 36.55], [-2.8, 2.21, 36.55], [-1.43, 2.28, 34.36], [-0.04, 4.7, 34.37], [-2.8, 4.79, 34.38], [-3.49, 3.52, 32.2], [-0.69, 3.54, 32.24], [-2.19, 1.05, 32.2], [-1.43, 4.74, 30.1], [-0.02, 2.49, 30.05], [-2.73, 2.36, 30.06], [-5.49, 4.73, 40.8], [-4.18, 2.22, 40.9], [-6.8, 2.32, 40.91], [-7.53, 1.04, 38.71], [-4.76, 1.04, 38.71], [-6.23, 3.5, 38.72], [-5.49, 2.27, 36.57], [-4.12, 4.8, 36.55], [-6.86, 4.67, 36.55], [-5.49, 4.72, 34.35], [-4.12, 2.21, 34.37], [-6.87, 2.32, 34.35], [-7.53, 1.03, 32.12], [-4.74, 1.02, 32.17], [-6.24, 3.51, 32.19], [-5.47, 2.22, 30.06], [-4.07, 4.68, 29.84], [-6.87, 4.61, 29.83]], "largest_force_eV_per_A": 0.05}, "notes_on_the_results": {"warnings": ["Alone, the slab of FeP₂ has states deep in its gap, as a face that isn't fully reconstructed does. Its bare levels, the dipole and the work may therefore be far from a real surface's.", "The Fermi level has reached r²SCAN's own conduction band, whose carriers hold it back, so the barriers are less sure. The edges are read just behind the relaxed atoms."]}, "run_times": ["structure search with the learned potential PET-MAD and D3 (108 atoms): 177 s on 16 vCPUs (AMD EPYC).", "r²SCAN+rVV10 potentials and edges of a bulk crystal in our DFT code (6 atoms): 7 s on 16 vCPUs (AMD EPYC).", "HSE06 band edges of a bulk crystal in our DFT code (6 atoms): 6 s on 16 vCPUs (AMD EPYC).", "r²SCAN+rVV10 relaxation of a slab in our DFT code, 3 runs (36 to 108 atoms): 80 to 212 s each on 16 vCPUs (AMD EPYC, Intel Xeon).", "r²SCAN+rVV10 single point of a slab in our DFT code, 3 runs (36 to 108 atoms): 35 to 195 s each on 16 vCPUs (AMD EPYC)."]}